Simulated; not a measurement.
{"property": "energy of slip along a plane", "host": "BAs", "host_structure": "zinc-blende", "slip": "slip by 1/6[1 1 -2] on (1 1 1), in the glide set", "condition": "+2% of biaxial strain", "series": ["The slip by 1/6[1 1 -2] on (1 1 1), in the glide set in zinc-blende BAs, by biaxial strain"], "definition": "It's the generalised stacking-fault energy: the excess over the perfect crystal, for each unit of area, as the crystal above a plane slips on that below. Its highest value is the unstable fault energy, and isn't a dislocation's Peierls barrier. On the straight path the atoms and the cell relax only along the normal. No atom relaxes along the vector, and the plane keeps its smallest cell, so a lower route may exist. The strain lies in the fault's plane, and the crystal is free along the normal.", "method": "r²SCAN, with plane waves and PAW, in a leaning periodic cell of 16 atoms with no vacuum, and one slip plane in its 22 Å. The learned potential PET-MAD mapped 77 shifts, up to 0.7 Å to either side of the straight path, in the unstrained neutral crystal. It found no route over 4% lower, and r²SCAN's top fell by under 2% when it was shaken and freed sideways. The plane waves faded out smoothly about a cutoff of 390 eV, with Gaussian smearing of 0.05 eV, and energies are taken to zero width. It was relaxed on 8×8×1 k-points, and its energy is on 13×13×1. The DFT code's search for lower electronic states ran on each final structure, and included magnetic ones. HSE06, PBEsol and LDA repeated the highest points and the end as single points on r²SCAN's structures, at 300, 300 and 300 eV. The structures were scaled by 0.997 for PBEsol and 0.989 for LDA, which brings the pure host to that functional's own volume. HSE06 took the coarser mesh, and its energies add r²SCAN's change from that to the finer one. There is no spin–orbit coupling, and no vibration or temperature. Neighbours are listed out to 2.53 Å, or to 1.22 times the nearest one's distance if that is more.", "known_errors": "The energy of slip hasn't been checked against measurements. Cells half as long again moved six curves' tops by 0.3% on average. A search on a wider grid, with about four times the points, found no lower unbroken path for any of 20 curves drawn at random. The effect of strain or of carriers hasn't been checked against measurements.", "geometry_r2SCAN": {"vector_in_the_printed_cells_ang": [1.725, 0.996, 0.0], "its_length_ang": 1.992, "gap_between_the_atomic_planes_ang": 0.678}, "straight_path": {"highest_energy_mJ_per_m2": {"r2SCAN": 2279, "HSE06": 2399, "PBEsol": 2189, "LDA": 2253}, "agreement": "The methods agree on the sign. They span 210, or 9% of their mean size.", "its_share_of_the_vector": 0.5, "steepest_slope_r2SCAN_GPa": 38.57, "curve_r2SCAN": {"share_of_the_vector": [0.1, 0.2, 0.3, 0.4, 0.5, 0.6, 0.7, 0.8, 0.9, 1.0], "energy_mJ_per_m2": [342, 1069, 1731, 2148, 2279, 2153, 1769, 1142, 436, 102], "restoring_stress_GPa": [30.72, 37.79, 27.54, 13.46, 0.13, -12.45, -25.91, -36.61, -30.03, 0.0], "expansion_along_the_normal_ang": [0.02, 0.07, 0.12, 0.16, 0.18, 0.17, 0.14, 0.1, 0.08, 0.06], "gap_on_the_mesh_eV": [0.92, 0.0, 0.0, 0.0, 0.0, 0.0, 0.0, 0.0, 0.75, 1.55], "shortest_distance_across_the_plane_ang": ["As–B 2.03", "As–B 1.99", "As–B 1.96", "As–B 1.96", "As–B 1.95", "As–B 1.96", "As–B 1.97", "As–B 1.99", "As–B 2.03", "As–B 2.11"]}, "at_the_highest_point_r2SCAN": {"on_the_coarser_mesh_mJ_per_m2": 2298, "nearest_inequivalent_atoms": [{"element": "As", "height_ang": -3.19, "neighbours_ang": "1 B at 2.073, 3 B at 2.105", "bader_charge_e": -0.18}, {"element": "B", "height_ang": -2.51, "neighbours_ang": "1 As at 2.052, 3 As at 2.105", "bader_charge_e": 0.23}, {"element": "As", "height_ang": -0.46, "neighbours_ang": "2 B at 1.955, 1 B at 2.052", "bader_charge_e": -0.37}, {"element": "B", "height_ang": 0.46, "neighbours_ang": "2 As at 1.955, 1 As at 2.028", "bader_charge_e": 0.3}, {"element": "As", "height_ang": 2.49, "neighbours_ang": "1 B at 2.028, 3 B at 2.105", "bader_charge_e": -0.18}, {"element": "B", "height_ang": 3.17, "neighbours_ang": "1 As at 2.072, 3 As at 2.105", "bader_charge_e": 0.21}], "cell_ang": [[3.451, 0.0, 0.0], [1.725, 2.989, 0.0], [-0.863, -0.498, 22.19]], "atoms_ang": ["B 1.725 0.996 0.267", "As 1.725 0.996 2.341", "B 3.451 1.992 3.019", "As 3.451 1.992 5.093", "B 0.000 0.000 5.771", "As 0.000 0.000 7.844", "B 1.725 0.996 8.524", "As 1.725 0.996 10.576", "B 4.314 2.490 11.494", "As 4.314 2.490 13.522", "B 0.863 0.498 14.203", "As 0.863 0.498 16.275", "B 2.588 1.494 16.954", "As 2.588 1.494 19.027", "B 4.314 2.490 19.705", "As 4.314 2.490 21.779"]}}, "energy_at_the_straight_path's_end_mJ_per_m2": {"r2SCAN": 102, "HSE06": 93.5, "PBEsol": 74.3, "LDA": 76.6}, "perfect_crystal_r2SCAN": {"space_group": "F-43m (216)", "unstrained_cell_to_which_the_indices_refer": {"a_ang": 4.785, "b_ang": 4.785, "c_ang": 4.785, "alpha": 90.0, "beta": 90.0, "gamma": 90.0}, "bulk_modulus_at_fixed_shape_and_sites_GPa": 141, "unstrained_gap_eV": 1.38, "stress_xx_yy_zz_GPa_tension_positive": [6.9, 6.9, 0.0], "atoms": [{"element": "B", "neighbours_ang": "1 As at 2.073, 3 As at 2.105", "bader_charge_e": 0.2}, {"element": "As", "neighbours_ang": "1 B at 2.073, 3 B at 2.105", "bader_charge_e": -0.2}]}, "run_times": ["r²SCAN relaxation of the perfect crystal, in the DFT code (2 atoms): 7 s on 8 vCPUs (AMD EPYC).", "a search of paths of slip on the learned potential PET-MAD (10 atoms): 24 s on 16 vCPUs (AMD EPYC).", "r²SCAN single points of the perfect crystal, in the DFT code (16 atoms): 49 s on 8 vCPUs (AMD EPYC 9755).", "r²SCAN relaxations and single points along a slip, in the DFT code, 2 runs (16 atoms): 54 to 435 s each on 16 vCPUs (AMD EPYC, AMD EPYC 9755).", "HSE06 single points on r²SCAN's structures, in the DFT code (16 atoms): 153 s on 16 vCPUs (AMD EPYC).", "PBEsol search for the perfect crystal's volume, in the DFT code (2 atoms): 7 s on 8 vCPUs (AMD EPYC).", "PBEsol single points on r²SCAN's structures, in the DFT code (16 atoms): 30 s on 16 vCPUs (Intel Xeon 6975P-C).", "LDA search for the perfect crystal's volume, in the DFT code (2 atoms): 5 s on 8 vCPUs (Intel Xeon).", "LDA single points on r²SCAN's structures, in the DFT code (16 atoms): 39 s on 16 vCPUs (Intel Xeon)."]}